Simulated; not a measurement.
{"series": "Adsorption of oxidants on Ge(110), with one H on each top Ge atom", "what_changes": "the oxidant", "about": "These values are gathered from the members' own records, and the series may have further members that aren't given here. A pair of members is compared in the methods that have both. The methods disagree on it if two put it in opposite orders, each by more than any stated margin, and it's otherwise too close to tell if one is within that margin. Signs are counted likewise. A percentage is null where the mean size is within the margin. Agreement between methods doesn't show that they're right.", "quantities": [{"quantity": "adsorption energy, in eV", "methods_and_checks": ["Plane-wave PAW DFT, with one adsorbate in a periodic slab's cell. A learned potential proposed the poses, r²SCAN+rVV10 relaxed the best, and the other functionals took its lowest structure, which they relaxed again on metals and left as it was elsewhere, so another form may be lower in them. Each value is for the lowest structure found in which the adsorbate stays whole, counted from the clean slab and the free adsorbate, and is negative for binding. A member that reacted in every start, or in effect in its lowest structure, is missing. Reactions weren't searched for and no barrier was calculated, so a member with no remark on a lower product may be only metastable too. Members can also differ in their cell, as each one's coverage shows, and unlike surfaces in their slab's thickness and in how fully they're ended."], "members": [{"member": "H2O", "note": "0.7 per nm²; no bond to the surface; its class is unchecked against measurements", "r²SCAN+rVV10": -0.15, "rev-vdW-DF2": -0.12, "RPBE-D3": -0.13, "HSE06-D3": -0.13, "ωB97M-V": -0.14}, {"member": "O2", "note": "0.7 per nm²; no bond to the surface; the search also met a lower product of a reaction, at -3.14 eV in r²SCAN+rVV10; its class is unchecked against measurements", "r²SCAN+rVV10": -0.1, "rev-vdW-DF2": -0.09, "RPBE-D3": -0.09, "HSE06-D3": -0.08, "ωB97M-V": -0.09}, {"member": "O3", "note": "0.7 per nm²; no bond to the surface; the search also met a lower product of a reaction, at -4.66 eV in r²SCAN+rVV10; its class is unchecked against measurements; its own record has a doubt", "r²SCAN+rVV10": -0.39, "rev-vdW-DF2": -0.42, "RPBE-D3": -0.37, "HSE06-D3": -0.11}], "agreement": {"margin": 0.05, "all methods": {"on_each_member's_sign": {"agree": 3, "disagree": 0}, "on_each_pair's_order": {"agree": 0, "disagree": 0, "too_close_to_tell": 3}}, "rev-vdW-DF2 against r²SCAN+rVV10": {"on_each_member's_sign": {"agree": 3, "disagree": 0}, "on_each_pair's_order": {"agree": 2, "disagree": 0, "too_close_to_tell": 1}, "mean_difference": 0.00333, "mean_absolute_difference_as_percent_of_the_mean_size": 10.9, "mean_absolute_difference_in_changes_between_members_as_percent_of_their_mean_size": 20.7}, "RPBE-D3 against r²SCAN+rVV10": {"on_each_member's_sign": {"agree": 3, "disagree": 0}, "on_each_pair's_order": {"agree": 2, "disagree": 0, "too_close_to_tell": 1}, "mean_difference": 0.0167, "mean_absolute_difference_as_percent_of_the_mean_size": 7.8, "mean_absolute_difference_in_changes_between_members_as_percent_of_their_mean_size": 3.4}, "HSE06-D3 against r²SCAN+rVV10": {"on_each_member's_sign": {"agree": 3, "disagree": 0}, "on_each_pair's_order": {"agree": 0, "disagree": 0, "too_close_to_tell": 3}, "mean_difference": 0.107, "mean_absolute_difference_as_percent_of_the_mean_size": 50.0, "mean_absolute_difference_in_changes_between_members_as_percent_of_their_mean_size": 89.7}, "ωB97M-V against r²SCAN+rVV10": {"on_each_member's_sign": {"agree": 2, "disagree": 0}, "on_each_pair's_order": {"agree": 0, "disagree": 0, "too_close_to_tell": 1}, "mean_difference": 0.01, "mean_absolute_difference_as_percent_of_the_mean_size": 8.0, "mean_absolute_difference_in_changes_between_members_as_percent_of_their_mean_size": null}}}]}